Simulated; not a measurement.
{"formula": "RaAcAgS3", "space_group": "C2/m", "property": "Bader charges", "method": {"name": "r²SCAN+rVV10, with Bader's analysis of the density", "program": "our DFT code", "known_error": "In our tests on over 100 crystals, our DFT code's and VASP's mean charges of an element differed by 0.01 e in the median, and by about 0.3 e at most, in perchlorates, where our DFT code's match a calculation with all the electrons."}, "notes": ["Sites are numbered by element in the order of the structure's list, and are given only where an element's atoms differ by 0.05 e or more.", "A Bader charge is not an oxidation state: in a salt it's usually smaller, and in an alloy it also counts how the atoms share the space.", "Our own script averages the atoms' charges, and gives any maximum of the density on a bond between two like atoms of a non-metal or metalloid to those atoms.", "The values leave out spin–orbit coupling.", "The remaining notes are on the crystal's structure and ground state.", "Nearly all the compounds of Ra from which the hull is built are copies of like elements' compounds, so a missing competing phase is likelier than usual.", "r²SCAN+rVV10 puts Cu's and Ag's filled d levels too high, so such a compound's gap is typically 0.6 to 1.1 eV too narrow, and can close."], "structure": {"cell": {"a": 18.574, "b": 4.333, "c": 8.783, "beta": 104.23}, "sites": [["Ag", "4i", 0.0203, 0, 0.7103], ["Ra", "4i", 0.3687, 0, 0.9316], ["Ac", "4i", 0.3374, 0, 0.4144], ["S", "2a", 0, 0, 0], ["S", "2d", 0, 0.5, 0.5], ["S", "4i", 0.1719, 0, 0.3585], ["S", "4i", 0.1729, 0, 0.8187]], "relaxed_in": "r²SCAN+rVV10", "starting_structure": "a guess, made by putting other elements into another crystal's structure, with its cell estimated from like compounds, by learned potentials and a fit to DFT's volumes"}, "values": {"mean_charges_e": {"Ag": 0.36, "Ra": 1.51, "Ac": 2.05, "S": -1.31}, "charges_of_unlike_sites_e": {"S1": -1.23, "S2": -1.13, "S3": -1.41, "S4": -1.34}, "mean_basin_volumes_Å3": {"Ag": 23.3, "Ra": 30.6, "Ac": 24.1, "S": 31.1}}, "ground_state": {"method": "r²SCAN+rVV10", "program": "our DFT code", "energy_above_hull_meV_per_atom": 44, "magnetic_order": "none"}, "run_times": {"this_property": ["Our DFT code, r²SCAN+rVV10 single point with Bader charges (12 atoms, 135 k-points): 22 s on 16 vCPUs (Intel Xeon)."]}}